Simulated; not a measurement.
{"title": "Ordered monolayers of R–SH (R = phenyl) on bare rutile GeO₂(110)", "method": "Plane-wave PAW DFT in VASP 6.6.1, at 0 K with no vibrations. rev-vdW-DF2 relaxed the structures, and r²SCAN+rVV10, optB88-vdW and BEEF-vdW are single points on those. The three vdW-DFs use VASP's recommended PAW datasets at 500 eV, and r²SCAN+rVV10 harder ones at 600 eV. The single points have real-space projectors, a dipole correction and on a metal a finer mesh of k-points than the relaxations. Smearing is Gaussian, of 0.15 eV on a metal and otherwise 0.03, and energies are extrapolated to none. At each density, rigid molecules with extended chains were packed from random starts, the learned potential PET-MAD-S with D3 relaxed and varied the best of those, and DFT relaxed the lowest few. The free molecule is the lowest of up to four conformers, with its chain extended. A second search on the potential began from the lowest arrangements of the heads and their protons that it had found with ethyl tails.", "known_errors": "This kind of calculation missed our marks against measured monolayers, each of which was compared at its measured density, or else at the one with the lowest energy per molecule. For 33 layers the change of work function was off by 0.5 to 0.6 eV (69 to 87%, by the functional), mostly too negative, which is about as poor as guessing one value. Only 8 of those were measured from a clean face, and there rev-vdW-DF2 was off by 0.4 eV (56%). The tilts of 22 were off by 23° (109%), mostly too large. The thicknesses of 13 were off by 18%, and the densities of 18 by 19%, both mostly too small. The energies are unchecked. A second, harder search of 55 random layers found a packing over 0.1 eV lower for 3 of them, by up to 0.3 eV (16%). It moved their changes of work function, which depend strongly on the packing, by about 0.14 eV (12%) on average, and by up to 1.6 eV. Finer k-points moved 16 layers' energies by at most 0.02 eV (0.3% on average). The layer is a perfect crystal with at most three molecules in its cell, on a flat face. So small a cell can space the heads unevenly, which overstates a layer's crowding. A real layer has disordered chains, domains and pinholes, and may rebuild the face, as thiolates do on Cu, Ag and Au by binding adatoms. The search started from the stated form of the head, with acidic protons free to move, so another form may be lower. No barrier to forming the layer, or to its falling apart, was calculated. The energies leave out the entropy that a gas loses on binding, and any solvent, so they don't by themselves say which density forms. ", "face": {"name": "bare rutile GeO₂(110)", "made": "The slab was cut from the bulk crystal, with 4 trilayers, of which the lowest 2 are held. Its back is bare and relaxed. It keeps the lattice constants of r²SCAN+rVV10, and was relaxed again in each layer's own cell.", "caveat": "Binding on this face changes with the number of layers. On the bare slab, split water is bound about 0.1 eV (7%) more weakly than with five or six."}, "molecule": {"formula": "C₆H₆S", "smiles": "Sc1ccccc1", "R": "phenyl"}, "equation": "R–SH → RS* + H*", "notation": "* marks what is on the face, and a negative energy is downhill from the clean face and the gas. The H* is on one of the face's anions. A tilt is from the face's normal, and the thickness runs from the clean face's highest atom to each molecule's highest, both other than H, and is averaged over the cell's molecules. The change of work function is that of the vacuum level over the face, against that under the slab. It leaves out band bending.", "layers": [{"molecules_per_nm²": 4.2, "area_per_molecule_Å²": 23.8, "molecules_in_the_cell": 3, "k_points": "3×2", "energy_of_the_equation_per_molecule_eV": {"rev-vdW-DF2": -1.34, "r²SCAN+rVV10": -1.47, "optB88-vdW": -1.51, "BEEF-vdW": -1.02}, "energy_per_area_in_rev-vdW-DF2_eV_per_nm²": -5.6, "change_of_work_function_eV": {"rev-vdW-DF2": -1.49, "r²SCAN+rVV10": -1.47, "optB88-vdW": -1.5, "BEEF-vdW": -1.45}, "tilt_of_each_tail_degrees": [81, 53, 51], "thickness_Å": 5.0, "each_molecule's_bonds_to_the_face_Å": ["none", "S–Ge 2.33", "S–Ge 2.33"], "packings_relaxed_with_the_potential": 454, "DFT's_other_packings_above_it_eV_per_molecule": [0.02, 0.1], "notes_on_the_results": {"doubts": ["Not every molecule has a bond to the face, going by distances.", "Protons moved as it relaxed. In each cell the molecules have given 2 to the face, where by the equation they give 3. The values are of the relaxed structure."]}}, {"molecules_per_nm²": 3.74, "area_per_molecule_Å²": 26.8, "molecules_in_the_cell": 2, "k_points": "2×3", "energy_of_the_equation_per_molecule_eV": {"rev-vdW-DF2": -1.33, "r²SCAN+rVV10": -1.51, "optB88-vdW": -1.49, "BEEF-vdW": -0.82}, "energy_per_area_in_rev-vdW-DF2_eV_per_nm²": -5.0, "change_of_work_function_eV": {"rev-vdW-DF2": -1.9, "r²SCAN+rVV10": -1.9, "optB88-vdW": -1.91, "BEEF-vdW": -1.83}, "tilt_of_each_tail_degrees": [41, 32], "thickness_Å": 4.6, "each_molecule's_bonds_to_the_face_Å": ["S–Ge 2.33", "S–Ge 2.43"], "packings_relaxed_with_the_potential": 351, "DFT's_other_packings_above_it_eV_per_molecule": [0.06, 0.08]}, {"molecules_per_nm²": 2.8, "area_per_molecule_Å²": 35.7, "molecules_in_the_cell": 1, "k_points": "3×3", "energy_of_the_equation_per_molecule_eV": {"rev-vdW-DF2": -1.73, "r²SCAN+rVV10": -1.93, "optB88-vdW": -1.91, "BEEF-vdW": -1.29}, "energy_per_area_in_rev-vdW-DF2_eV_per_nm²": -4.9, "change_of_work_function_eV": {"rev-vdW-DF2": -1.67, "r²SCAN+rVV10": -1.66, "optB88-vdW": -1.68, "BEEF-vdW": -1.62}, "tilt_of_each_tail_degrees": [52], "thickness_Å": 3.8, "each_molecule's_bonds_to_the_face_Å": ["S–Ge 2.33"], "packings_relaxed_with_the_potential": 164, "DFT's_other_packings_above_it_eV_per_molecule": [0.14, 0.14]}], "between_the_densities": {"molecules_per_nm²_with_the_lowest_energy_per_molecule": {"rev-vdW-DF2": 2.8, "r²SCAN+rVV10": 2.8, "optB88-vdW": 2.8, "BEEF-vdW": 2.8}, "one_density_is_within_0.05_eV_of_the_lowest_in_every_method": true, "energy_of_each_added_molecule_eV": {"from 2.80 to 3.74 per nm²": {"rev-vdW-DF2": -0.1, "r²SCAN+rVV10": -0.3, "optB88-vdW": -0.2, "BEEF-vdW": 0.6}, "from 3.74 to 4.20 per nm²": {"rev-vdW-DF2": -1.4, "r²SCAN+rVV10": -1.1, "optB88-vdW": -1.6, "BEEF-vdW": -2.7}}, "note": "An added molecule's energy is a small difference between two layers, which magnifies their errors several times."}, "structure_of_one_layer": {"molecules_per_nm²": 3.74, "cell_Å": [[-8.294, 1.68, 0.0], [1.318, -6.722, 0.0], [0.0, 0.0, 36.0]], "atoms_Å": ["O -4.15 0.84 1.00 held", "Ge -2.33 -1.68 2.46 held", "Ge -1.67 -5.04 2.07 held", "O -1.84 0.10 2.16 held", "O -2.81 -3.46 2.16 held", "O -4.15 0.84 3.44 held", "O -2.33 -1.68 4.26 held", "Ge -4.15 0.84 5.28 held", "Ge -3.49 -2.52 5.51 held", "O -2.38 -4.05 5.39 held", "O -0.95 -6.03 5.39 held", "O -2.33 -1.68 6.68 held", "O -4.15 0.83 7.27", "Ge -2.32 -1.69 8.62", "Ge -1.64 -5.03 8.47", "O -1.87 0.13 8.59", "O -2.78 -3.51 8.54", "O -4.16 0.85 9.68", "O -2.29 -1.76 10.49", "Ge -4.14 0.81 11.46", "Ge -3.43 -2.52 11.81", "O -2.41 -4.15 11.85", "O -1.00 -6.09 11.70", "O -2.31 -1.72 12.99", "O -0.51 -4.20 1.00 held", "Ge -0.00 -0.00 2.46 held", "Ge 0.66 -3.36 2.07 held", "O -6.49 -3.26 2.16 held", "O -0.49 -1.78 2.16 held", "O -0.51 -4.20 3.44 held", "O -0.00 -0.00 4.26 held", "Ge -0.51 -4.20 5.28 held", "Ge -1.16 -0.84 5.51 held", "O -0.06 -2.37 5.39 held", "O -6.92 -2.67 5.39 held", "O -0.00 -0.00 6.68 held", "O -0.47 -4.20 7.31", "Ge 0.00 -0.01 8.64", "Ge 0.66 -3.36 8.60", "O -6.52 -3.23 8.62", "O -0.45 -1.82 8.57", "O -0.53 -4.21 9.82", "O 0.00 -0.04 10.55", "Ge -0.51 -4.24 11.81", "Ge -1.19 -0.91 11.80", "O -0.02 -2.39 11.79", "O -6.89 -2.68 11.72", "O 0.02 -0.01 13.01", "O -6.47 -0.84 1.00 held", "Ge -4.65 -3.36 2.46 held", "Ge -5.31 0.00 2.07 held", "O -4.17 -1.58 2.16 held", "O -5.14 -5.14 2.16 held", "O -6.47 -0.84 3.44 held", "O -4.65 -3.36 4.26 held", "Ge -6.47 -0.84 5.28 held", "Ge -5.82 -4.20 5.51 held", "O -6.03 0.99 5.39 held", "O -4.60 -0.99 5.39 held", "O -4.65 -3.36 6.68 held", "O -6.49 -0.87 7.30", "Ge -4.64 -3.36 8.63", "Ge -5.34 -0.03 8.48", "O -4.19 -1.55 8.58", "O -5.11 -5.18 8.58", "O -6.46 -0.82 9.81", "O -4.60 -3.37 10.55", "Ge -6.46 -0.83 11.86", "Ge -5.80 -4.20 11.72", "O -5.97 1.01 11.77", "O -4.56 -0.96 11.70", "O -4.65 -3.37 13.04", "S -0.15 -4.41 14.11", "C -1.53 -4.87 15.12", "C -2.43 -3.88 15.55", "C -3.31 -4.17 16.59", "C -3.29 -5.42 17.21", "C -2.42 -6.41 16.75", "C -1.55 -6.14 15.70", "H -2.40 -2.89 15.09", "H -4.00 -3.40 16.94", "H -3.98 -5.64 18.03", "H -2.42 -7.40 17.22", "H -0.87 -6.92 15.33", "S -5.71 -0.79 14.18", "C -6.78 -0.69 15.60", "C -6.76 -1.75 16.53", "C -7.48 -1.65 17.71", "C -8.24 -0.51 17.99", "C -8.25 0.54 17.07", "C -7.52 0.46 15.88", "H -6.18 -2.65 16.30", "H -7.46 -2.48 18.43", "H -8.81 -0.44 18.91", "H -8.83 1.45 17.28", "H -7.50 1.29 15.18", "H -0.50 0.70 13.57", "H -5.09 -2.66 13.64"]}, "run_times": ["rev-vdW-DF2 relaxation of a molecule in VASP, with the learned potential PET-MAD-S choosing the steps (13 atoms): 258 s on 32 vCPUs (AMD EPYC).", "single points of a molecule in VASP, in rev-vdW-DF2, optB88-vdW, BEEF-vdW (13 atoms): 193 s on 32 vCPUs (AMD EPYC).", "single points of a molecule in VASP, in r²SCAN+rVV10 (13 atoms): 223 s on 32 vCPUs (AMD EPYC).", "search over packings with the learned potential PET-MAD-S and D3, 12 runs (90 to 135 atoms): 448 to 2,022 s each on 32 vCPUs (AMD EPYC, Intel Xeon).", "rev-vdW-DF2 relaxation in VASP, with the learned potential PET-MAD-S choosing the steps, 16 runs (61 to 135 atoms): 395 to 1,804 s each on 32 vCPUs (AMD EPYC, Intel Xeon).", "single points in VASP, in rev-vdW-DF2, optB88-vdW, BEEF-vdW, 5 runs (61 to 135 atoms): 402 to 1,680 s each on 32 vCPUs (AMD EPYC, Intel Xeon).", "single points in VASP, in r²SCAN+rVV10, 6 runs (48 to 135 atoms): 636 to 1,962 s each on 32 vCPUs (AMD EPYC, Intel Xeon).", "single points in VASP, in rev-vdW-DF2, with spin, 3 runs (61 to 135 atoms): 452 to 1,210 s each on 32 vCPUs (AMD EPYC).", "search over packings with the learned potential PET-MAD-S and D3, 6 runs (57 to 61 atoms): 210 to 381 s each on 16 vCPUs (AMD EPYC, Intel Xeon).", "rev-vdW-DF2 relaxation in VASP, with the learned potential PET-MAD-S choosing the steps, 3 runs (48 atoms): 387 to 837 s each on 16 vCPUs (AMD EPYC, Intel Xeon).", "single points in VASP, in rev-vdW-DF2, optB88-vdW, BEEF-vdW (48 atoms): 1,382 s on 16 vCPUs (AMD EPYC)."]}